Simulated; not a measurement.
{"reaction": "CoH(PF3)3 + CH3CH2I → CoH(C2H5)I(PF3)3", "what": "Oxidative addition in the gas: the metal inserts into the C–I bond of CH3CH2I.", "about": "One reaction of two uncharged molecules in the gas. The first is a precursor for atomic layer or chemical vapour deposition, a fragment of one or the product of its earlier exchanges, and the other a co-reactant, etchant, by-product or radical that it may meet. Such reactions run where doses overlap, and are only analogues of those on a surface. The reaction was listed by rule, so the same pair may react faster in another way, and its molecules may never have been made. Each is taken as a monomer, though some, such as BH3 and many of Al's, dimerise. Formulas show which atoms are joined, and no multiple bonds.", "method": {"program": "PySCF 2.15.1, in Gaussian basis sets with density fitting. Elements beyond Kr have scalar-relativistic core potentials, and lighter ones no relativity.", "search": "The learned potential OrbMol-v2 searched each molecule's shapes, conformers and spins. It sought the path from random guesses with the bonds half made, and by drawing the free molecules together, and followed each saddle down on both sides. Isomers of one complex are taken to interconvert freely.", "structures": "The lowest few forms of each molecule and the lowest path's saddles were relaxed in ωB97X-D3(BJ), in def2-TZVP with def2-SVP on C and H. So were that path's intermediates, and the reactants' complex and the deepest one where the potential binds them by over 34 kJ/mol, in one whole spin. That functional also gave the harmonic vibrations (by finite differences), the dipoles, the Mayer bond orders and the Hirshfeld charges, whose free atoms are spherical, spin-restricted Hartree–Fock ones.", "energies": "Single points on those structures in def2-TZVPD, with no counterpoise correction. ωB97M-V is the main method, and each molecule has the spin that is lowest in it. Open shells are unrestricted, and so is a singlet saddle, pair's complex or molecule with a partly filled d shell, where ωB97X-D3(BJ) finds that lower. Those states were tested for stability only in that functional, from which the others start. The d⁰ molecules of Cr, Ru and Os were tested too, unless a doubt says otherwise, but are taken as open shells only where all four functionals prefer that by 8 kJ/mol or more, since exact exchange favours it. Other singlet molecules are restricted and untested. r²SCAN has no exact exchange, and usually puts barriers too low. Spin–orbit coupling is left out, but for the levels of free O, OH and halogen atoms, which are from separate first-order PBE0 runs in our DFT code.", "thermal_terms": "Ideal gases at 1 bar, of rigid rotors with unscaled harmonic vibrations, each in one conformer. The entropy of modes under about 100 cm⁻¹ is damped by Grimme's formula. All the methods share these terms.", "rates": "Transition-state theory from the free reactants over each saddle, with Eckart's tunnelling. That is in series with their meeting, as hard spheres 5 Å across, and with the products' parting, by detailed balance with such a meeting (or for a single product, with its falling apart at kT/h). They're forward rates, in the limit of high pressure, with any complex in a steady state. An error of 10 kJ/mol changes one eightfold at 300 °C. The shared entropies' error can be tenfold too, and isn't in the spread."}, "known_errors": ["Against measurements on small molecules, ωB97M-V missed three of our five marks. Its reaction enthalpies are off by 7 kJ/mol on average (8%) in 27 cases with no transition metal, which passed, and by 20 (24%) in 14 with one, which missed. Its 16 rates of abstraction are off threefold on average, which passed. Its 12 other rates are off twentyfold, and their changes between like cases by 106%, which missed. The worst are its only two of transition metals: Ti(NMe2)4 with NH3 is ten million times too slow, for no known reason, and Fe(CO)4 with H2, which changes spin, 20,000 times too fast. Its 20 activation energies are off by 7 kJ/mol (42%), which missed. In that order CCSD(T), which lacks that Ti case, is off by 6%, 16%, elevenfold, eightfold and 21%. Four more cases have no calculated rate. Nearly all the rates are of silanes and germanes, and none is of Mo, W, Ru, Rh or Ir, nor of an exchange between centres, a silylation, an addition to an oxo or a transfer of O.", "In 47 random cases with a rate, most of them small, a separate search from other random starts gave one over ten times higher in 1 (2%), by 300,000 times, and over ten times lower in 2.", "DFT refines only the potential's lowest saddle for a stage, unless that fails. "], "caution": "Some of these results are doubtful; see the notes after them.", "molecules": {"CoH(PF3)3": {"spin": "singlet", "other_spins_over_it_kJ_mol": {"triplet": {"ωB97M-V": 20.7, "PW6B95-D3(BJ)": 20.4, "PBE0-D3(BJ)": 16.3, "r²SCAN-D4": 40.8}}, "charges_e": ["Co -0.18"], "dipole_D": 1.08, "symmetry_number": 1}, "CH3CH2I": {"spin": "singlet", "reacting_bonds": ["C–I 2.13 Å, order 1.03"], "charges_e": ["C -0.08"], "dipole_D": 1.91, "symmetry_number": 1}, "CoH(C2H5)I(PF3)3": {"spin": "singlet", "reacting_bonds": ["Co–C 2.01 Å, order 0.90", "Co–I 2.56 Å, order 0.82"], "charges_e": ["Co -0.18"], "dipole_D": 2.83, "symmetry_number": 1}}, "the_parted_bond_in_the_product": "C–I 4.57 Å, order 0.05", "reaction_enthalpy_at_298_K_kJ_mol": {"ωB97M-V": -115.1, "PW6B95-D3(BJ)": -112.6, "PBE0-D3(BJ)": -112.8, "r²SCAN-D4": -126.0, "range": "13.4 kJ/mol, 11% of their mean size", "signs": "agree"}, "of_which_zero_point_kJ_mol": 9.3, "reaction_entropy_at_298_K_J_mol_K": -212.8, "ωB97M-V_reaction_free_energy_at_1_bar_kJ_mol": {"100 °C": -35.4, "200 °C": -13.9, "300 °C": 7.5, "400 °C": 28.7}, "paths": [{"whole_spin": "singlet", "tries": 128, "path": "The lowest found. A lower one may exist.", "stages": [{"saddle_between": "the reactants' complex and the product, by descents on the potential, whose saddle is like this one", "imaginary_mode_cm-1": "454i", "enthalpy_over_the_free_reactants_at_298_K_kJ_mol": {"ωB97M-V": 45.1, "PW6B95-D3(BJ)": 33.3, "PBE0-D3(BJ)": 33.3, "r²SCAN-D4": 14.0, "range": "31.1 kJ/mol, 99% of their mean size", "signs": "agree"}, "of_which_zero_point_kJ_mol": 1.5, "entropy_at_298_K_J_mol_K": -191.1, "parting": ["C–I 2.52 Å, order 0.59"], "forming": ["Co–C 2.53 Å, order 0.32", "Co–I 2.57 Å, order 0.62"], "charge_on_the_first_reactants_atoms_e": -0.11, "structure_Å": "Co 0.00 0.00 0.00; F 1.36 0.48 -2.81; P 1.60 0.39 -1.27; F 2.80 -0.61 -1.29; F 2.40 1.72 -1.10; F 0.89 0.24 3.00; P 0.95 -0.62 1.68; F 2.50 -0.89 1.71; F 0.50 -1.98 2.31; F -2.32 -1.66 -1.37; P -0.81 -1.65 -0.96; F -0.80 -3.02 -0.19; F -0.22 -2.18 -2.32; H -1.08 -0.33 0.97; C -1.09 2.56 1.97; H -1.36 1.61 2.46; H -2.01 3.05 1.62; H -0.62 3.20 2.74; C -0.10 2.37 0.86; H 0.86 1.98 1.19; H 0.08 3.27 0.26; I -1.54 1.73 -1.10"}], "lowest_complexes_found": [{"what": "the reactants' complex", "enthalpy_over_the_free_reactants_at_298_K_kJ_mol": {"ωB97M-V": -102.1, "PW6B95-D3(BJ)": -101.6, "PBE0-D3(BJ)": -109.1, "r²SCAN-D4": -113.2, "range": "11.6 kJ/mol, 11% of their mean size", "signs": "agree"}, "entropy_at_298_K_J_mol_K": -185.9, "parting": ["C–I 2.13 Å, order 1.00"], "forming": ["Co–C 3.65 Å, order 0.00", "Co–I 2.51 Å, order 0.61"], "charge_on_the_first_reactants_atoms_e": -0.26}]}], "rates": {"°C": [100, 200, 300, 400], "log10_rate_constant_cm3_per_molecule_and_s": {"ωB97M-V": [-22.7, -21.3, -20.3, -19.6], "PW6B95-D3(BJ)": [-21.1, -20.0, -19.2, -18.7], "PBE0-D3(BJ)": [-21.1, -20.0, -19.2, -18.7], "r²SCAN-D4": [-18.4, -17.9, -17.5, -17.2], "range": [4.3, 3.4, 2.8, 2.4]}, "ωB97M-V_log10_chance_per_collision": [-13.1, -11.7, -10.7, -10.1], "ωB97M-V_limited_at_300_°C_by": "a saddle", "ωB97M-V_tunnelling_factor_at_the_highest_saddle": [1.1, 1.1, 1.1, 1.0]}, "doubts": ["A single product has to lose its energy in collisions, so at a reactor's low pressure the rate can be far lower, or the product may fall apart in another way.", "Only side-on paths were sought, and none by attack on the carbon's back or by radicals.", "Some of these results are doubtful; see the notes after them."], "notes_on_the_results": {"caution": ["No triplet minimum was found for CoH(C2H5)I(PF3)3. In ωB97X-D3(BJ) every such start rearranged, the best to a form at least 95 kJ/mol lower, in which a new C–H bond has formed and a ligand has left the Co. So the values below are for a high-lying singlet, and not for what the pair would really form."], "doubts": ["In ωB97X-D3(BJ) CoH(C2H5)I(PF3)3 has a triplet form at least 95 kJ/mol lower, in which a new C–H bond has formed and a ligand has left the Co, so it may not last.", "The product's values are for its lowest isomer, whose new ligands are 179° apart. The path may end in a higher isomer that has them side by side, and no way between the two was sought."]}, "run_times": ["search over shapes, conformers and spins, with the learned potential OrbMol-v2, 3 runs (8 to 22 atoms): 19 to 89 s each on 4 vCPUs (AMD EPYC, Intel Xeon).", "ωB97X-D3(BJ) relaxations and vibrations, and single points in four functionals, in PySCF, 2 runs (14 to 22 atoms): 4,094 to 17,311 s each on 32 vCPUs (AMD EPYC).", "ωB97X-D3(BJ) relaxations and vibrations, and single points in four functionals, in PySCF (8 atoms): 100 s on 4 vCPUs (AMD EPYC).", "search for a reaction's path, with the learned potential OrbMol-v2, 2 runs (22 atoms): 660 to 756 s each on 16 vCPUs (AMD EPYC).", "ωB97X-D3(BJ) saddle search and vibrations, and single points in four functionals, in PySCF (22 atoms): 5,343 s on 32 vCPUs (Intel Xeon).", "ωB97X-D3(BJ) relaxation of a complex, its vibrations, and single points in four functionals, in PySCF (22 atoms): 10,302 s on 32 vCPUs (AMD EPYC)."]}